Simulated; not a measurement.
{"material": "R-3m SnSb₂Te₄(0001) on Pnma Ca₂Ge(100)", "family": "junctions of semiconductors and insulators", "design": {"substrate": "Ca2Ge", "film": "SnSb2Te4", "fit": 1}, "method": "One abrupt interface between two stoichiometric slabs in vacuum, at 0 K, with the film strained to the substrate. Indices are on the axes of each space group's standard setting. Each crystal was relaxed beforehand in r²SCAN+rVV10 in VASP. The learned potential PET-MAD ranked its faces and endings, and with D3 chose the arrangement, and but for magnetic metals and some other magnets set the film's thinning and inner displacements and each slab's far face, which DFT holds as they are. r²SCAN+rVV10 in our DFT code (PAW, 480 eV, dipole correction) relaxed up to 6 Å on each side of the interface, and the same atoms of each slab alone, for up to three pairs of endings. The values are those of the pair with the highest work of separation less the cost of its two cuts, which is the potential's less what the bare slabs gain in DFT. Band edges are those of the unstrained bulk crystals in HSE06, plus any spin–orbit shift from r²SCAN in VASP, lined up by the atoms' potentials in each slab's middle, and followed to the interface along any field there.", "check_against_measurements": {"summary": "The valence offsets were compared with published measurements on 103 pairs, whatever face was measured, and the conduction offsets on 40, many of them derived from measured gaps. They were 0.91 and 0.93 eV off (root mean square). Half of the valence offsets were within 0.38 eV, but 19 missed by over 1 eV, and the worst by 3.9 eV. Sorted afterwards, those with a face that is said to be made neutral by a partly filled plane, or with a warning of a field, did no better than predicting no change, and those with a gap of over 6 eV were about 1.2 eV off. The work and the dipole are unchecked. About a fifth of the library was added after this comparison: most of its magnets, ordered alloys and semimetals, every crystal of over 24 atoms, and those with Pr, Nd or a noble gas.", "properties": {"valence offset": {"bar": "missed, with a mean error in a change of 0.92 eV, against a bar of 0.35 and 1.76 for predicting no change", "least_change_taken_as_resolved": "0.95 eV"}, "conduction offset": {"bar": "missed, with a mean error in a change of 0.70 eV, against a bar of 0.35 and 1.42 for predicting no change", "least_change_taken_as_resolved": "0.95 eV"}}}, "known_limit": "Our DFT code often warns that a k-mesh, which is shifted off Γ, lacks the crystal's symmetry. For 107 bulk crystals with that warning, the HSE06 gaps were within 0.1 eV of VASP's. Its effect on the slabs is untested.", "warnings": ["Spin–orbit coupling may close or invert SnSb₂Te₄'s gap, which these edges don't allow for, so they may be out by a few tenths of an eV.", "Nothing tests how far the two crystals would react in time, or whether this interface could be grown. Other faces, endings or oxygen contents can give very different values."], "caution": "Some of these results are doubtful; see the notes after them.", "substrate": {"formula": "Ca2Ge", "space_group": "Pnma", "lattice_lengths_A": [7.615, 4.823, 8.999], "face": "(100)", "cells_in_the_ending": 1, "outer_planes_before_relaxing": "Ca, Ca at 1.0 Å, Ge₂ at 1.8 Å, Ca at 2.5 Å (the cut goes through a plane of Ca₂, and leaves it partly filled, with Ca)", "on_the_relaxed_bare_face": "each element's outermost atom lies at a depth of 0.0 Å for Ca and 1.1 Å for Ge", "hse06_gap_eV": 0.69, "r2scan_rvv10_gap_without_spin_orbit_coupling_eV": 0.56, "spin_orbit_coupling_included": true, "bare_ionisation_energy_eV": 2.42, "bare_electron_affinity_eV": 1.72}, "film": {"formula": "SnSb2Te4", "space_group": "R-3m", "lattice_lengths_A": [4.333, 4.333, 42.31], "face": "(0001)", "cells_in_the_ending": 1, "outer_planes_before_relaxing": "Te, Sb at 1.7 Å", "on_the_relaxed_bare_face": "each element's outermost atom lies at a depth of 0.0 Å for Te, 1.7 Å for Sb and 5.5 Å for Sn", "note": "The lattice lengths are the unstrained crystal's, and the bare levels the strained film's.", "hse06_gap_eV": 0.22, "r2scan_rvv10_gap_without_spin_orbit_coupling_eV": 0.43, "spin_orbit_coupling_included": true, "bare_ionisation_energy_eV": 4.8, "bare_electron_affinity_eV": 4.59}, "fit": "8 cells of SnSb₂Te₄(0001) on 3 of Ca₂Ge(100), with [1-210] along [001], in 130.2 Å² and 220 atoms; the film is strained by +3.8% and −3.6% in the plane and +0.1% along its normal", "values": {"valence_offset_eV": -0.24, "conduction_offset_eV": -0.71, "work_of_separation_J_per_m2": 1.27, "shortest_distance_across_A": 2.69, "interface_dipole_eV": 2.15, "alignment": "a broken gap (type III), with the lower conduction edge in SnSb₂Te₄ and the higher valence edge in Ca₂Ge"}, "standard_errors": {}, "definitions": {"valence_offset_eV": "The film's valence edge less the substrate's.", "conduction_offset_eV": "The film's conduction edge less the substrate's.", "work_of_separation_J_per_m2": "The energy to part the interface into two relaxed slabs, with the film still strained.", "shortest_distance_across_A": "The shortest distance between an atom of the substrate and one of the film.", "interface_dipole_eV": "How far joining raises the film's levels against the substrate's, from where a common vacuum level puts them."}, "search": ["the learned potential PET-MAD, with D3's dispersion, relaxed 32 placings, and has a work of separation of 1.35 J/m² for this one", "Ca₂Ge ends, before relaxing and in one cell of its face, in Ca, Ca at 1.0 Å, Ge₂ at 1.8 Å, Ca at 2.5 Å (the cut goes through a plane of Ca₂, and leaves it partly filled, with Ca)", "SnSb₂Te₄ ends, before relaxing and in one cell of its face, in Te, Sb at 1.7 Å"], "other_endings": [], "bonding": "shortest distance across 2.69 Å (Te–Ge, the film's atom first); contacts within 1.17 times their covalent radii and 0.7 Å of both atoms' shortest: Te–Ge 2.3 per nm² at 2.69–2.81 Å, Te–Ca 17.7 per nm² at 3.00–3.35 Å, Sb–Ca 2.3 per nm² at 3.38–3.64 Å", "structure": {"cell_A": [[0.0, 8.999, 0.0], [-14.468, 0.0, 0.0], [0.0, 0.0, 64.0]], "symbols": "Ca Ca Ge Ge Ca Ca Ca Ca Ge Ge Ca Ca Ca Ca Ge Ge Ca Ca Ca Ca Ge Ge Ca Ca Ca Ca Ge Ge Ca Ca Ca Ca Ge Ge Ca Ca Ca Ca Ge Ge Ca Ca Ca Ca Ge Ge Ca Ca Ca Ca Ge Ge Ca Ca Ca Ca Ge Ge Ca Ca Ca Ca Ge Ge Ca Ca Ca Ca Ge Ge Ca Ca Ca Ca Ge Ge Ca Ca Ca Ca Ge Ge Ca Ca Ca Ca Ge Ge Ca Ca Ca Ca Ge Ge Ca Ca Ca Ca Ge Ge Ca Ca Ca Ca Ge Ge Ca Ca Te Sb Te Sn Te Sb Te Te Sb Te Sn Te Sb Te Te Sb Te Sn Te Sb Te Te Sb Te Sn Te Sb Te Te Sb Te Sn Te Sb Te Te Sb Te Sn Te Sb Te Te Sb Te Sn Te Sb Te Te Sb Te Sn Te Sb Te Te Sb Te Sn Te Sb Te Te Sb Te Sn Te Sb Te Te Sb Te Sn Te Sb Te Te Sb Te Sn Te Sb Te Te Sb Te Sn Te Sb Te Te Sb Te Sn Te Sb Te Te Sb Te Sn Te Sb Te Te Sb Te Sn Te Sb Te", "substrate_atoms": 108, "positions_from_the_learned_potential_A": [[-8.44, 7.31, 7.44], [-8.44, 3.65, 7.92], [-6.03, 5.56, 8.54], [-8.44, 0.96, 9.01], [-6.03, 8.48, 9.64], [-6.03, 2.9, 10.52], [-8.44, 6.12, 10.89], [-8.44, 0.69, 11.98], [-6.03, 8.07, 12.63], [-8.44, 3.57, 12.68], [-6.03, 5.19, 13.39], [-6.03, 1.6, 14.42], [-8.44, 7.39, 14.7], [-8.44, 3.81, 15.74], [-6.03, 5.43, 16.44], [-8.44, 0.93, 16.49], [-6.03, 8.31, 17.19], [-6.03, 2.89, 18.23], [-8.44, 6.1, 18.51], [-8.44, 0.69, 19.54], [-6.03, 8.07, 20.25], [-8.44, 3.57, 20.3], [-6.03, 5.19, 21.0], [-6.03, 1.6, 22.04], [-8.44, 7.39, 22.32], [-8.44, 3.81, 23.35], [-6.03, 5.43, 24.05], [-8.42, 0.91, 24.14], [-6.03, 8.31, 24.78], [-6.12, 2.8, 25.91], [-8.47, 5.99, 26.13], [-8.02, 0.38, 27.77], [-5.53, 7.85, 27.71], [-8.44, 3.38, 27.75], [-6.32, 5.14, 28.95], [-5.04, 1.15, 29.72], [-3.62, 7.31, 7.44], [-3.62, 3.65, 7.92], [-1.21, 5.56, 8.54], [-3.62, 0.96, 9.01], [-1.2, 8.48, 9.64], [-1.2, 2.9, 10.52], [-3.62, 6.12, 10.89], [-3.62, 0.69, 11.98], [-1.21, 8.07, 12.63], [-3.62, 3.57, 12.68], [-1.21, 5.19, 13.39], [-1.21, 1.6, 14.42], [-3.62, 7.39, 14.7], [-3.62, 3.81, 15.74], [-1.21, 5.43, 16.44], [-3.62, 0.93, 16.49], [-1.21, 8.31, 17.19], [-1.21, 2.89, 18.23], [-3.62, 6.1, 18.51], [-3.62, 0.69, 19.54], [-1.21, 8.07, 20.25], [-3.62, 3.57, 20.3], [-1.21, 5.19, 21.0], [-1.21, 1.6, 22.04], [-3.62, 7.39, 22.32], [-3.62, 3.81, 23.35], [-1.21, 5.43, 24.05], [-3.64, 0.93, 23.93], [-1.14, 8.39, 24.44], [-1.06, 3.5, 26.3], [-3.85, 5.98, 26.06], [-3.29, 0.55, 26.86], [-1.05, 6.68, 26.7], [-3.76, 3.47, 27.81], [-1.07, 3.37, 29.76], [-2.89, 6.59, 29.27], [-13.26, 7.31, 7.44], [-13.27, 3.65, 7.92], [-10.85, 5.56, 8.54], [-13.26, 0.96, 9.01], [-10.85, 8.48, 9.64], [-10.85, 2.9, 10.52], [-13.26, 6.12, 10.89], [-13.26, 0.69, 11.98], [-10.85, 8.07, 12.63], [-13.26, 3.57, 12.68], [-10.85, 5.19, 13.39], [-10.85, 1.6, 14.42], [-13.26, 7.39, 14.7], [-13.26, 3.81, 15.74], [-10.85, 5.43, 16.44], [-13.26, 0.93, 16.49], [-10.85, 8.31, 17.19], [-10.85, 2.89, 18.23], [-13.26, 6.1, 18.51], [-13.26, 0.69, 19.54], [-10.85, 8.07, 20.25], [-13.26, 3.57, 20.3], [-10.85, 5.19, 21.0], [-10.85, 1.6, 22.04], [-13.26, 7.39, 22.32], [-13.26, 3.81, 23.35], [-10.85, 5.43, 24.05], [-13.22, 0.99, 24.15], [-10.85, 8.32, 24.72], [-10.69, 2.6, 25.95], [-12.69, 5.88, 26.46], [-13.57, 0.28, 27.27], [-10.62, 7.97, 27.59], [-12.91, 3.19, 27.95], [-10.35, 5.16, 29.21], [-10.7, 1.34, 29.57], [-0.3, 7.87, 56.56], [-1.45, 5.63, 54.9], [-13.42, 5.62, 52.92], [-0.06, 7.87, 51.05], [-1.24, 5.62, 49.17], [-13.28, 5.63, 47.19], [-14.44, 7.87, 45.54], [-1.35, 5.62, 42.45], [-13.37, 5.62, 40.8], [-0.08, 7.87, 38.82], [-1.27, 5.62, 36.94], [-13.22, 5.72, 35.16], [-0.6, 0.45, 32.21], [-12.4, 7.47, 29.55], [-11.15, 5.62, 56.56], [-12.3, 3.38, 54.9], [-9.81, 3.37, 52.92], [-10.91, 5.62, 51.05], [-12.09, 3.37, 49.17], [-9.66, 3.38, 47.19], [-10.82, 5.62, 45.54], [-12.2, 3.37, 42.45], [-9.75, 3.37, 40.8], [-10.93, 5.62, 38.82], [-12.12, 3.37, 36.94], [-9.57, 3.37, 34.96], [-11.22, 6.27, 33.2], [-8.21, 5.69, 31.42], [-0.3, 3.37, 56.56], [-1.45, 1.13, 54.9], [-13.42, 1.12, 52.92], [-0.06, 3.37, 51.05], [-1.24, 1.12, 49.17], [-13.28, 1.13, 47.19], [-14.44, 3.37, 45.54], [-1.35, 1.12, 42.45], [-13.37, 1.12, 40.8], [-0.08, 3.37, 38.82], [-1.27, 1.13, 36.94], [-13.18, 1.12, 35.0], [-14.39, 3.21, 33.07], [-12.46, 3.49, 30.7], [-11.15, 1.12, 56.56], [-12.3, 7.88, 54.9], [-9.81, 7.87, 52.92], [-10.91, 1.13, 51.05], [-12.09, 7.87, 49.17], [-9.66, 7.88, 47.19], [-10.82, 1.12, 45.54], [-12.2, 7.87, 42.45], [-9.75, 7.87, 40.8], [-10.93, 1.13, 38.82], [-12.12, 7.87, 36.94], [-9.6, 7.88, 35.02], [-12.09, 8.82, 32.21], [-7.95, 1.11, 31.07], [-7.54, 7.87, 56.56], [-8.68, 5.63, 54.9], [-6.19, 5.62, 52.92], [-7.29, 7.87, 51.05], [-8.47, 5.62, 49.17], [-6.04, 5.63, 47.19], [-7.2, 7.87, 45.54], [-8.58, 5.62, 42.45], [-6.13, 5.62, 40.8], [-7.31, 7.87, 38.82], [-8.5, 5.62, 36.94], [-6.0, 5.6, 35.07], [-7.26, 7.99, 33.03], [-4.57, 7.8, 31.69], [-3.92, 5.62, 56.56], [-5.06, 3.38, 54.9], [-2.57, 3.37, 52.92], [-3.68, 5.62, 51.05], [-4.86, 3.37, 49.17], [-2.43, 3.38, 47.19], [-3.59, 5.62, 45.54], [-4.97, 3.37, 42.45], [-2.51, 3.37, 40.8], [-3.69, 5.62, 38.82], [-4.88, 3.37, 36.94], [-2.27, 3.36, 35.05], [-3.33, 5.53, 33.21], [-0.88, 5.92, 31.7], [-7.54, 3.37, 56.56], [-8.68, 1.13, 54.9], [-6.19, 1.12, 52.92], [-7.29, 3.37, 51.05], [-8.47, 1.12, 49.17], [-6.04, 1.13, 47.19], [-7.2, 3.37, 45.54], [-8.58, 1.12, 42.45], [-6.13, 1.12, 40.8], [-7.31, 3.37, 38.82], [-8.5, 1.13, 36.94], [-5.99, 1.14, 35.03], [-7.27, 3.52, 33.24], [-4.11, 3.85, 30.69], [-3.92, 1.12, 56.56], [-5.06, 7.88, 54.9], [-2.57, 7.87, 52.92], [-3.68, 1.13, 51.05], [-4.86, 7.87, 49.17], [-2.43, 7.88, 47.19], [-3.59, 1.12, 45.54], [-4.97, 7.87, 42.45], [-2.51, 7.87, 40.8], [-3.69, 1.13, 38.82], [-4.88, 7.87, 36.94], [-2.36, 7.84, 35.13], [-3.45, 0.9, 33.38], [-1.5, 0.34, 29.47]], "relaxed_positions_A": [[-8.44, 7.31, 7.44], [-8.44, 3.65, 7.92], [-6.03, 5.56, 8.54], [-8.44, 0.96, 9.01], [-6.03, 8.48, 9.64], [-6.03, 2.9, 10.52], [-8.44, 6.12, 10.89], [-8.44, 0.69, 11.98], [-6.03, 8.07, 12.63], [-8.44, 3.57, 12.68], [-6.03, 5.19, 13.39], [-6.03, 1.6, 14.42], [-8.44, 7.39, 14.7], [-8.44, 3.81, 15.74], [-6.03, 5.43, 16.44], [-8.44, 0.93, 16.49], [-6.03, 8.31, 17.19], [-6.03, 2.89, 18.23], [-8.44, 6.1, 18.51], [-8.44, 0.69, 19.54], [-6.03, 8.07, 20.25], [-8.44, 3.57, 20.3], [-6.03, 5.19, 21.0], [-6.03, 1.6, 22.04], [-8.44, 7.39, 22.32], [-8.44, 3.81, 23.35], [-6.03, 5.43, 24.05], [-8.43, 0.91, 24.15], [-6.03, 8.3, 24.81], [-6.12, 2.79, 25.9], [-8.44, 5.95, 26.15], [-8.04, 0.37, 27.77], [-5.55, 7.8, 27.74], [-8.43, 3.35, 27.81], [-6.38, 5.16, 29.0], [-5.12, 1.12, 29.74], [-3.62, 7.31, 7.44], [-3.62, 3.65, 7.92], [-1.21, 5.56, 8.54], [-3.62, 0.96, 9.01], [-1.2, 8.48, 9.64], [-1.2, 2.9, 10.52], [-3.62, 6.12, 10.89], [-3.62, 0.69, 11.98], [-1.21, 8.07, 12.63], [-3.62, 3.57, 12.68], [-1.21, 5.19, 13.39], [-1.21, 1.6, 14.42], [-3.62, 7.39, 14.7], [-3.62, 3.81, 15.74], [-1.21, 5.43, 16.44], [-3.62, 0.93, 16.49], [-1.21, 8.31, 17.19], [-1.21, 2.89, 18.23], [-3.62, 6.1, 18.51], [-3.62, 0.69, 19.54], [-1.21, 8.07, 20.25], [-3.62, 3.57, 20.3], [-1.21, 5.19, 21.0], [-1.21, 1.6, 22.04], [-3.62, 7.39, 22.32], [-3.62, 3.81, 23.35], [-1.21, 5.43, 24.05], [-3.63, 0.94, 23.98], [-1.13, 8.37, 24.46], [-1.04, 3.44, 26.21], [-3.86, 5.96, 26.05], [-3.24, 0.44, 26.93], [-1.08, 6.7, 26.77], [-3.7, 3.37, 27.77], [-1.05, 3.33, 29.68], [-2.92, 6.56, 29.29], [-13.26, 7.31, 7.44], [-13.27, 3.65, 7.92], [-10.85, 5.56, 8.54], [-13.26, 0.96, 9.01], [-10.85, 8.48, 9.64], [-10.85, 2.9, 10.52], [-13.26, 6.12, 10.89], [-13.26, 0.69, 11.98], [-10.85, 8.07, 12.63], [-13.26, 3.57, 12.68], [-10.85, 5.19, 13.39], [-10.85, 1.6, 14.42], [-13.26, 7.39, 14.7], [-13.26, 3.81, 15.74], [-10.85, 5.43, 16.44], [-13.26, 0.93, 16.49], [-10.85, 8.31, 17.19], [-10.85, 2.89, 18.23], [-13.26, 6.1, 18.51], [-13.26, 0.69, 19.54], [-10.85, 8.07, 20.25], [-13.26, 3.57, 20.3], [-10.85, 5.19, 21.0], [-10.85, 1.6, 22.04], [-13.26, 7.39, 22.32], [-13.26, 3.81, 23.35], [-10.85, 5.43, 24.05], [-13.21, 1.0, 24.16], [-10.85, 8.31, 24.75], [-10.67, 2.61, 25.94], [-12.74, 5.86, 26.46], [-13.59, 0.24, 27.32], [-10.64, 7.93, 27.64], [-12.92, 3.12, 27.94], [-10.34, 5.17, 29.21], [-10.78, 1.35, 29.55], [-0.31, 7.8, 56.61], [-1.45, 5.56, 54.96], [-13.43, 5.56, 52.98], [-0.06, 7.81, 51.11], [-1.24, 5.55, 49.23], [-13.28, 5.56, 47.25], [-14.44, 7.8, 45.6], [-1.35, 5.55, 42.5], [-13.37, 5.55, 40.85], [-0.08, 7.81, 38.88], [-1.27, 5.56, 36.99], [-13.27, 5.65, 35.23], [-0.7, 0.3, 32.46], [-12.43, 7.48, 29.59], [-11.16, 5.55, 56.61], [-12.3, 3.31, 54.96], [-9.81, 3.31, 52.98], [-10.91, 5.56, 51.11], [-12.09, 3.31, 49.23], [-9.66, 3.31, 47.25], [-10.82, 5.55, 45.6], [-12.2, 3.3, 42.5], [-9.75, 3.3, 40.85], [-10.93, 5.56, 38.88], [-12.12, 3.31, 36.99], [-9.61, 3.3, 35.03], [-11.34, 6.33, 33.23], [-8.23, 5.61, 31.52], [-0.31, 3.3, 56.61], [-1.45, 1.06, 54.96], [-13.43, 1.06, 52.98], [-0.06, 3.31, 51.11], [-1.24, 1.06, 49.23], [-13.28, 1.06, 47.25], [-14.44, 3.3, 45.6], [-1.35, 1.06, 42.5], [-13.37, 1.05, 40.85], [-0.08, 3.31, 38.88], [-1.27, 1.06, 36.99], [-13.19, 1.05, 35.1], [-14.38, 3.12, 33.13], [-12.49, 3.55, 30.68], [-11.16, 1.05, 56.61], [-12.3, 7.81, 54.96], [-9.81, 7.81, 52.98], [-10.91, 1.06, 51.11], [-12.09, 7.8, 49.23], [-9.66, 7.81, 47.25], [-10.82, 1.05, 45.6], [-12.2, 7.8, 42.5], [-9.75, 7.8, 40.85], [-10.93, 1.06, 38.88], [-12.12, 7.81, 36.99], [-9.65, 7.81, 35.07], [-12.2, 8.89, 32.24], [-8.01, 1.14, 31.02], [-7.54, 7.8, 56.61], [-8.68, 5.56, 54.96], [-6.19, 5.56, 52.98], [-7.3, 7.81, 51.11], [-8.48, 5.55, 49.23], [-6.05, 5.56, 47.25], [-7.21, 7.8, 45.6], [-8.59, 5.55, 42.5], [-6.13, 5.55, 40.85], [-7.31, 7.81, 38.88], [-8.5, 5.56, 36.99], [-6.02, 5.54, 35.12], [-7.36, 7.97, 32.97], [-4.63, 7.82, 31.78], [-3.92, 5.55, 56.61], [-5.07, 3.31, 54.96], [-2.58, 3.31, 52.98], [-3.68, 5.56, 51.11], [-4.86, 3.31, 49.23], [-2.43, 3.31, 47.25], [-3.59, 5.55, 45.6], [-4.97, 3.3, 42.5], [-2.52, 3.3, 40.85], [-3.7, 5.56, 38.88], [-4.89, 3.31, 36.99], [-2.27, 3.3, 35.08], [-3.26, 5.65, 33.34], [-0.85, 5.76, 31.76], [-7.54, 3.3, 56.61], [-8.68, 1.06, 54.96], [-6.19, 1.06, 52.98], [-7.3, 3.31, 51.11], [-8.48, 1.06, 49.23], [-6.05, 1.06, 47.25], [-7.21, 3.3, 45.6], [-8.59, 1.06, 42.5], [-6.13, 1.05, 40.85], [-7.31, 3.31, 38.88], [-8.5, 1.06, 36.99], [-5.96, 1.05, 35.09], [-7.25, 3.48, 33.4], [-4.05, 3.86, 30.48], [-3.92, 1.05, 56.61], [-5.07, 7.81, 54.96], [-2.58, 7.81, 52.98], [-3.68, 1.06, 51.11], [-4.86, 7.8, 49.23], [-2.43, 7.81, 47.25], [-3.59, 1.05, 45.6], [-4.97, 7.8, 42.5], [-2.52, 7.8, 40.85], [-3.7, 1.06, 38.88], [-4.89, 7.81, 36.99], [-2.37, 7.72, 35.23], [-3.84, 1.27, 33.09], [-1.53, 0.32, 29.64]], "largest_force_eV_per_A": 0.048}, "notes_on_the_results": {"warnings": ["Ca₂Ge's bare levels, and so the dipole, are those of its partly filled plane, and may be far from a real surface's. So may the line-up, where the crystals hardly bond.", "The gap is broken only by edges that were corrected afterwards, with no charge allowed to follow.", "The joined cell has rearranged, moving an atom of Ca in Ca₂Ge by 4.4 Å and an atom of Te in SnSb₂Te₄ by 2.0 Å, and another search could end elsewhere.", "The crystals have begun to react or mix, and the values include that. These atoms have lost at least half of their shortest bonds to their own crystal, and are bonded to the other: 2 Te of SnSb₂Te₄ (from Sb to Ge), 1 Sb of SnSb₂Te₄ (from Te to Ca) and 1 Te of SnSb₂Te₄ (from Sb to Ca)."]}, "run_times": ["structure search with the learned potential PET-MAD and D3 (220 atoms): 412 s on 16 vCPUs (AMD EPYC).", "r²SCAN+rVV10 potentials and edges of a bulk crystal in our DFT code, 2 runs (7 to 12 atoms): 6 s each on 16 vCPUs (AMD EPYC).", "HSE06 band edges of a bulk crystal in our DFT code, 2 runs (7 to 12 atoms): 10 to 11 s each on 16 vCPUs (AMD EPYC).", "r²SCAN+rVV10 relaxation of a slab in our DFT code, 3 runs (108 to 220 atoms): 86 to 2,530 s each on 16 vCPUs (AMD EPYC, Intel Xeon).", "r²SCAN+rVV10 single point of a slab in our DFT code (220 atoms): 626 s on 60 vCPUs (AMD EPYC).", "r²SCAN+rVV10 single point of a slab in our DFT code, 2 runs (108 to 112 atoms): 114 to 156 s each on 16 vCPUs (AMD EPYC, Intel Xeon)."]}